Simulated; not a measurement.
{"series": "Core-level shifts of O in fluorite CaF₂", "what_changes": "its site, its partner and the charge", "about": "These values are gathered from the members' own records, and the series may have further members that aren't given here. A pair of members is compared in the methods that have both. The methods disagree on it if two put it in opposite orders, each by more than any stated margin, and it's otherwise too close to tell if one is within that margin. Signs are counted likewise. A percentage is null where the mean size is within the margin. Agreement between methods doesn't show that they're right.", "quantities": [{"quantity": "its O 1s shift, against the line of O_F(-1) in the same crystal, in eV", "methods_and_checks": ["Each is a ΔSCF shift in VASP, with a whole core hole, on r²SCAN's structure in a cell of 120 sites, and is positive for a higher binding energy. A small v is a vacancy. This method missed its lab check: r²SCAN's shifts of hosts' atoms were a mean 56% off those measured for the same bonds at surfaces, at interfaces and in films, mostly too large at charged defects and too small at neutral ones, and its shifts of guests were 89% off. That of Si–H in silicon had the wrong sign, and no metal's line was checked."], "members": [{"member": "La_Ca–O_F(0)", "note": "The O has 1 La at 2.17 Å, 3 Ca at 2.31 Å and 3 F at 2.81 to 2.82 Å.", "r²SCAN": 1.39, "HSE06": 1.42, "PBEsol": 1.32}, {"member": "O_F–H_i(0)", "note": "The O has 1 H at 0.97 Å, 4 Ca at 2.40 Å and 6 F at 2.69 to 2.82 Å.", "r²SCAN": 4.01, "HSE06": 4.1, "PBEsol": 3.71}, {"member": "O_F–O_F(0)", "note": "The O has 1 O at 1.54 Å and 4 Ca at 2.26 to 2.66 Å.", "r²SCAN": 3.97, "HSE06": 4.04, "PBEsol": 3.82}, {"member": "O_F–Y_Ca(0)", "note": "The O has 1 Y at 2.09 Å and 3 Ca at 2.30 Å.", "r²SCAN": 1.32, "HSE06": 1.35, "PBEsol": 1.25}, {"member": "O_F–v_F(0)", "note": "The O has 4 Ca at 2.21 to 2.29 Å and 4 F at 2.85 Å.", "r²SCAN": 0.7, "HSE06": 0.7, "PBEsol": 0.66}], "agreement": {"margin": 0.1, "all methods": {"on_each_member's_sign": {"agree": 5, "disagree": 0}, "on_each_pair's_order": {"agree": 8, "disagree": 0, "too_close_to_tell": 2}}, "HSE06 against r²SCAN": {"on_each_member's_sign": {"agree": 5, "disagree": 0}, "on_each_pair's_order": {"agree": 8, "disagree": 0, "too_close_to_tell": 2}, "mean_difference": 0.044, "mean_absolute_difference_as_percent_of_the_mean_size": 1.9, "mean_absolute_difference_in_changes_between_members_as_percent_of_their_mean_size": 2.4}, "PBEsol against r²SCAN": {"on_each_member's_sign": {"agree": 5, "disagree": 0}, "on_each_pair's_order": {"agree": 8, "disagree": 0, "too_close_to_tell": 2}, "mean_difference": -0.126, "mean_absolute_difference_as_percent_of_the_mean_size": 5.5, "mean_absolute_difference_in_changes_between_members_as_percent_of_their_mean_size": 6.5}}}]}